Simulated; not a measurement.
{"formula": "Sr3Rh4Zn2", "space_group": "C2/m", "property": "plasma frequency and Fermi velocity", "method": {"name": "r²SCAN", "program": "The DFT code and BoltzTraP2 26.3.1", "known_error": "In our tests on 28 metals, its plasma frequencies missed the measured ones by 13% in the median and were mostly too high, most of all in the magnets Fe and FeSn, at 1.7 and 2.6 times the measured."}, "notes": ["BoltzTraP2 interpolated the bands from 2248 irreducible k-points. The sums over the Fermi surface are at 300 K, without spin–orbit coupling. The plasma frequency is Drude's, unscreened. All electrons are taken to have one mean free path λ, which isn't calculated. Correlations that make electrons heavier are left out.", "These are the figures of the magnetic order that is given, and can change much with that order."], "caution": "The crystal's structure or ground state is in some doubt; see the notes after the results.", "values": {"plasma_frequency_eV": 2.35, "rms_fermi_velocity_1e5_m_per_s": 2.77, "resistivity_times_mean_free_path_1e-16_ohm_m2": 28.1, "lowest_plasma_frequency_eV": 1.68, "highest_plasma_frequency_eV": 3.03, "resistivity_times_mean_free_path_along_best_axis_1e-16_ohm_m2": 16.0, "resistivity_times_mean_free_path_along_worst_axis_1e-16_ohm_m2": 62.9, "spin_polarisation_of_current_percent": -6}, "structure": {"cell": {"a": 10.973, "b": 4.343, "c": 8.516, "beta": 100.73}, "sites": [["Sr", "2a", 0, 0, 0], ["Sr", "4i", 0.3716, 0, 0.6234], ["Rh", "4i", 0.0818, 0, 0.6343], ["Rh", "4i", 0.2463, 0, 0.9222], ["Zn", "4i", 0.3338, 0, 0.2251]], "relaxed_in": "r²SCAN", "starting_structure": "a guess, made by putting other elements into another crystal's structure, and relaxing or resizing it with learned potentials"}, "ground_state": {"method": "r²SCAN", "program": "dft", "energy_above_hull_meV_per_atom": 4, "magnetic_order": "ferromagnetic", "kind_of_order_is_decided_in_this_method": false}, "notes_on_the_results": {"notes": ["The plasma frequency is 3.03 eV at 20° from [101], 2.13 along b and 1.68 at 6° from [10−1], with a root mean square of 2.35.", "The resistivity times λ is 16.0 × 10⁻¹⁶ Ω m² at 20° from [101], 35.3 along b and 62.9 at 5° from [10−1], with a harmonic mean of 28.1.", "The mean plasma frequency is 1.61 eV for the majority spin and 1.71 eV for the minority spin, which add in squares. In these sums the two spins have 0.19 and 0.42 states per eV and atom, with root-mean-square velocities of 3.36 and 2.44 × 10⁵ m/s. With one relaxation time, the current's spin polarisation is 6%, in favour of the minority spin.", "The remaining notes are on the crystal's structure and ground state.", "The magnetic order is undecided, since the lowest states are too close to rank with confidence. DFT often gives a metal weak moments that the real one lacks, so this one's may not be real."]}, "run_times": {"this_property": ["r²SCAN single point with band energies, 9 runs (9 atoms, 480 k-points, spin-polarised): from 24 s (bands at 121 k-points) to 62 s (bands at 320 k-points) on 16 vCPUs (AMD EPYC), summing to 6.6 min.", "BoltzTraP2, band interpolation and Boltzmann transport, 4 runs (9 atoms): from 7 s (10 bands, 121 irreducible k-points) to 34 s (12 bands, 2,248 irreducible k-points) on 4 vCPUs (AMD EPYC), summing to 57 s.", "Together these used 1.8 vCPU-hours."]}}